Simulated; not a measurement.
{"material": "amorphous Si₆₄Sr₂₉Ti₇ oxynitride with 30% N", "family": "silicate, aluminate and oxynitride glasses", "design": {"Al": 0, "Mg": 0, "Sr": 29, "La": 0, "Y": 0, "Sc": 0, "Ta": 0, "Ti": 7, "nitrogen": 30}, "nominal_atomic_percent": {"Si": 25.73, "Sr": 11.66, "Ti": 2.81, "O": 41.85, "N": 17.94}, "method": "One small cell of this glass, which a learned potential quenched from the melt. r²SCAN in the DFT code relaxed the atoms without spin, in a cell whose volume the potential had set, and HSE06 was run on the result. A gap lies between a cell's highest filled and lowest empty levels at Γ, so tail and defect states count. The formation energy is from the elements' crystals and O₂ and N₂ molecules, with no correction. The quench is many orders of magnitude faster than any real melt's, and the glass has no hydrogen or pores, so a deposited film may be denser or lighter. This composition may crystallise, unmix or lose nitrogen when it is really melted.", "check_against_measurements": "None of these values has been checked against measurements.", "atoms_in_the_cell": {"N": 14, "O": 34, "Si": 21, "Sr": 9, "Ti": 2}, "shows_crystalline_order": false, "formation_energy_ev_per_atom": -2.48, "r2scan_gap_ev": 3.263, "hse06_gap_ev": 4.443, "relaxation": {"converged": true, "steps": 8, "energy_change_ev": -0.223, "largest_force_left_ev_per_angstrom": 0.038}, "structure_from_the_learned_potential": {"cubic_cell_side_angstrom": 10.421, "positions_angstrom": {"N": [[0.291, 2.508, 0.178], [10.012, 10.282, 1.158], [1.303, 3.113, 5.121], [2.272, 8.81, 0.864], [1.719, 5.83, 4.746], [3.079, 8.314, 3.628], [2.527, 2.553, 8.577], [8.779, 8.31, 10.265], [2.604, 3.877, 0.644], [5.257, 0.264, 9.809], [0.399, 7.812, 2.887], [2.848, 6.369, 9.902], [6.904, 3.544, 5.896], [8.253, 2.438, 3.602]], "O": [[10.078, 6.718, 7.7], [0.386, 0.695, 4.347], [9.394, 4.555, 5.169], [1.326, 8.205, 8.919], [3.23, 4.791, 7.053], [6.132, 8.09, 10.241], [5.508, 2.384, 3.814], [0.257, 4.411, 2.906], [1.096, 0.885, 6.744], [5.477, 6.871, 3.364], [4.314, 4.472, 4.743], [4.837, 5.434, 1.147], [6.559, 7.451, 6.894], [3.001, 0.479, 2.6], [0.063, 6.452, 0.361], [6.797, 2.648, 1.289], [4.804, 9.233, 1.762], [5.084, 3.568, 8.576], [7.929, 9.535, 5.908], [3.311, 0.207, 7.692], [7.321, 6.517, 1.495], [0.724, 4.476, 8.933], [3.931, 8.506, 8.862], [9.258, 2.109, 6.11], [7.472, 5.932, 9.4], [1.01, 0.353, 9.195], [8.814, 0.589, 9.517], [6.653, 4.577, 2.973], [7.205, 10.05, 1.23], [5.409, 8.975, 4.966], [5.729, 9.961, 7.292], [4.007, 6.851, 5.645], [2.585, 6.116, 2.259], [4.39, 2.464, 6.332]], "Si": [[0.553, 4.491, 4.484], [4.522, 7.728, 4.353], [6.5, 8.903, 6.248], [3.209, 9.355, 2.176], [2.662, 8.043, 9.831], [10.344, 0.952, 10.282], [5.372, 3.298, 5.203], [8.564, 9.873, 0.341], [3.117, 5.455, 0.891], [1.974, 1.043, 8.097], [0.389, 1.786, 5.534], [6.825, 2.908, 2.861], [8.391, 3.172, 5.103], [5.779, 9.556, 0.526], [7.523, 7.189, 10.393], [4.585, 9.951, 8.478], [6.002, 5.856, 2.233], [1.536, 3.395, 9.847], [1.817, 7.022, 3.4], [3.775, 3.344, 7.662], [3.208, 5.412, 5.517]], "Sr": [[9.095, 4.446, 1.174], [9.792, 9.101, 7.714], [3.297, 0.435, 5.013], [5.054, 6.241, 8.539], [8.111, 5.656, 7.036], [4.638, 2.496, 0.407], [8.737, 10.284, 3.639], [1.305, 2.231, 2.506], [6.938, 1.779, 7.894]], "Ti": [[0.731, 6.304, 9.085], [0.321, 8.232, 1.156]]}}, "structure_relaxed_by_dft": {"cubic_cell_side_angstrom": 10.421, "positions_angstrom": {"N": [[0.219, 2.579, 0.073], [10.003, 10.381, 1.177], [1.285, 3.027, 5.065], [2.257, 8.788, 0.857], [1.724, 5.803, 4.755], [3.063, 8.311, 3.619], [2.523, 2.557, 8.564], [8.808, 8.315, 10.371], [2.568, 3.863, 0.642], [5.236, 0.297, 9.802], [0.396, 7.782, 2.85], [2.897, 6.358, 9.908], [6.913, 3.509, 5.922], [8.299, 2.437, 3.609]], "O": [[10.011, 6.807, 7.746], [0.381, 0.584, 4.434], [9.422, 4.521, 5.204], [1.396, 8.192, 8.854], [3.27, 4.777, 7.043], [6.161, 8.142, 10.218], [5.544, 2.392, 3.794], [0.269, 4.413, 2.92], [1.073, 0.865, 6.792], [5.47, 6.87, 3.368], [4.339, 4.46, 4.738], [4.829, 5.353, 1.199], [6.528, 7.453, 6.888], [2.953, 0.466, 2.595], [0.124, 6.465, 0.329], [6.814, 2.65, 1.292], [4.793, 9.259, 1.746], [5.066, 3.553, 8.611], [7.903, 9.555, 5.911], [3.293, 0.187, 7.692], [7.282, 6.52, 1.483], [0.806, 4.539, 8.849], [3.978, 8.495, 8.868], [9.246, 2.087, 6.138], [7.476, 5.979, 9.38], [1.026, 0.351, 9.239], [8.797, 0.562, 9.478], [6.713, 4.586, 2.998], [7.187, 10.118, 1.217], [5.386, 8.978, 4.966], [5.729, 9.971, 7.309], [4.023, 6.832, 5.627], [2.587, 6.106, 2.254], [4.403, 2.454, 6.327]], "Si": [[0.573, 4.454, 4.488], [4.51, 7.73, 4.344], [6.477, 8.906, 6.253], [3.192, 9.352, 2.157], [2.694, 8.024, 9.823], [10.311, 1.0, 10.25], [5.391, 3.279, 5.189], [8.573, 9.9, 0.375], [3.121, 5.426, 0.892], [1.975, 1.04, 8.127], [0.361, 1.74, 5.56], [6.881, 2.915, 2.854], [8.404, 3.161, 5.125], [5.778, 9.587, 0.516], [7.524, 7.211, 10.401], [4.578, 9.951, 8.482], [5.996, 5.83, 2.25], [1.525, 3.444, 9.81], [1.812, 6.99, 3.382], [3.791, 3.323, 7.655], [3.227, 5.397, 5.505]], "Sr": [[9.125, 4.553, 1.219], [9.852, 9.144, 7.687], [3.165, 0.428, 4.982], [5.075, 6.217, 8.558], [8.146, 5.704, 6.999], [4.617, 2.498, 0.491], [8.726, 10.255, 3.64], [1.14, 2.149, 2.489], [6.95, 1.784, 7.943]], "Ti": [[0.741, 6.351, 9.039], [0.305, 8.23, 1.132]]}}, "run_times": ["a learned potential's quench at 7 K/ps in LAMMPS, 4 melts to a run, 4 runs (400 to 403 atoms): 4,733 to 5,326 s each on 4 vCPUs (AMD EPYC).", "a learned potential's quench of 6 small cells in LAMMPS (77 atoms): 280 s on 4 vCPUs (AMD EPYC).", "r²SCAN relaxation, 6 runs (77 to 80 atoms): 35 to 55 s each on 16 vCPUs (AMD EPYC).", "r²SCAN single point, 6 runs (77 to 80 atoms): 7 to 14 s each on 16 vCPUs (AMD EPYC).", "HSE06 single point, 6 runs (77 to 80 atoms): 15 to 23 s each on 16 vCPUs (AMD EPYC, Intel Xeon)."]}